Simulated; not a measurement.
{"reaction": "Ta(N(CH3)2)5 + CH3 → Ta(CH3NCH2)(N(CH3)2)4 + CH4", "what": "Abstraction in the gas: CH3 takes H from C.", "about": "One reaction of two uncharged molecules in the gas. The first is a precursor for atomic layer or chemical vapour deposition, a fragment of one or the product of its earlier exchanges, and the other a co-reactant, etchant, by-product or radical that it may meet. Such reactions run where doses overlap, and are only analogues of those on a surface. The reaction was listed by rule, so the same pair may react faster in another way, and its molecules may never have been made. Each is taken as a monomer, though some, such as BH3 and many of Al's, dimerise. Formulas show which atoms are joined, and no multiple bonds.", "method": {"program": "PySCF 2.15.1, in Gaussian basis sets with density fitting. Elements beyond Kr have scalar-relativistic core potentials, and lighter ones no relativity.", "search": "The learned potential OrbMol-v2 searched each molecule's shapes, conformers and spins. It sought the path from random guesses with the bonds half made, and by drawing the free molecules together, and followed each saddle down on both sides. Isomers of one complex are taken to interconvert freely.", "structures": "The lowest few forms of each molecule and the lowest path's saddles were relaxed in ωB97X-D3(BJ), in def2-TZVP with def2-SVP on C and H. So were that path's intermediates, and the reactants' complex and the deepest one where the potential binds them by over 34 kJ/mol, in one whole spin. That functional also gave the harmonic vibrations (by finite differences), the dipoles, the Mayer bond orders and the Hirshfeld charges, whose free atoms are spherical, spin-restricted Hartree–Fock ones.", "energies": "Single points on those structures in def2-TZVPD, with no counterpoise correction. ωB97M-V is the main method, and each molecule has the spin that is lowest in it. Open shells are unrestricted, and so is a singlet saddle, pair's complex or molecule with a partly filled d shell, where ωB97X-D3(BJ) finds that lower. Those states were tested for stability only in that functional, from which the others start. The d⁰ molecules of Cr, Ru and Os were tested too, unless a doubt says otherwise, but are taken as open shells only where all four functionals prefer that by 8 kJ/mol or more, since exact exchange favours it. Other singlet molecules are restricted and untested. r²SCAN has no exact exchange, and usually puts barriers too low. Spin–orbit coupling is left out, but for the levels of free O, OH and halogen atoms, which are from separate first-order PBE0 runs in our DFT code.", "thermal_terms": "Ideal gases at 1 bar, of rigid rotors with unscaled harmonic vibrations, each in one conformer. The entropy of modes under about 100 cm⁻¹ is damped by Grimme's formula. All the methods share these terms.", "rates": "Transition-state theory from the free reactants over each saddle, with Eckart's tunnelling. That is in series with their meeting, as hard spheres 5 Å across, and with the products' parting, by detailed balance with such a meeting (or for a single product, with its falling apart at kT/h). They're forward rates, in the limit of high pressure, with any complex in a steady state. An error of 10 kJ/mol changes one eightfold at 300 °C. The shared entropies' error can be tenfold too, and isn't in the spread."}, "known_errors": ["Against measurements on small molecules, ωB97M-V missed three of our five marks. Its reaction enthalpies are off by 7 kJ/mol on average (8%) in 27 cases with no transition metal, which passed, and by 20 (24%) in 14 with one, which missed. Its 16 rates of abstraction are off threefold on average, which passed. Its 12 other rates are off twentyfold, and their changes between like cases by 106%, which missed. The worst are its only two of transition metals: Ti(NMe2)4 with NH3 is ten million times too slow, for no known reason, and Fe(CO)4 with H2, which changes spin, 20,000 times too fast. Its 20 activation energies are off by 7 kJ/mol (42%), which missed. In that order CCSD(T), which lacks that Ti case, is off by 6%, 16%, elevenfold, eightfold and 21%. Four more cases have no calculated rate. Nearly all the rates are of silanes and germanes, and none is of Mo, W, Ru, Rh or Ir, nor of an exchange between centres, a silylation, an addition to an oxo or a transfer of O.", "In 47 random cases with a rate, most of them small, a separate search from other random starts gave one over ten times higher in 1 (2%), by 300,000 times, and over ten times lower in 2.", "DFT refines only the potential's lowest saddle for a stage, unless that fails. "], "molecules": {"Ta(N(CH3)2)5": {"spin": "singlet", "reacting_bonds": ["C–H 1.11 Å, order 0.95"], "charges_e": ["Ta +0.73", "C -0.07"], "dipole_D": 0.64, "symmetry_number": 2}, "CH3": {"spin": "doublet", "dipole_D": 0.0, "symmetry_number": 6}, "Ta(CH3NCH2)(N(CH3)2)4": {"spin": "doublet", "charges_e": ["Ta +0.73"], "dipole_D": 1.59, "symmetry_number": 1}, "CH4": {"spin": "singlet", "reacting_bonds": ["C–H 1.10 Å, order 1.00"], "dipole_D": 0.0, "symmetry_number": 12}}, "reaction_enthalpy_at_298_K_kJ_mol": {"ωB97M-V": -73.9, "PW6B95-D3(BJ)": -83.1, "PBE0-D3(BJ)": -76.7, "r²SCAN-D4": -75.4, "range": "9.2 kJ/mol, 12% of their mean size", "signs": "agree"}, "of_which_zero_point_kJ_mol": 3.0, "reaction_entropy_at_298_K_J_mol_K": 6.4, "ωB97M-V_reaction_free_energy_at_1_bar_kJ_mol": {"100 °C": -76.2, "200 °C": -76.8, "300 °C": -77.3, "400 °C": -77.7}, "paths": [{"whole_spin": "doublet", "tries": 224, "path": "The lowest found. A lower one may exist.", "stages": [{"saddle_between": "the reactants' complex and the products' complex, by descents on the potential, whose saddle is like this one", "imaginary_mode_cm-1": "1452i", "enthalpy_over_the_free_reactants_at_298_K_kJ_mol": {"ωB97M-V": 31.5, "PW6B95-D3(BJ)": 18.4, "PBE0-D3(BJ)": 14.1, "r²SCAN-D4": 11.8, "range": "19.7 kJ/mol, 104% of their mean size", "signs": "agree"}, "of_which_zero_point_kJ_mol": -2.0, "entropy_at_298_K_J_mol_K": -134.7, "parting": ["C–H 1.27 Å, order 0.62"], "forming": ["C–H 1.48 Å, order 0.43"], "charge_on_the_first_reactants_atoms_e": 0.06, "spin_on_them": 0.44, "structure_Å": "Ta 0.00 0.00 0.00; C -3.01 0.37 -0.39; H -2.68 -0.08 -1.34; H -3.80 -0.29 0.02; H -3.48 1.35 -0.62; N -1.90 0.53 0.52; C -2.31 1.00 1.80; H -1.47 1.12 2.50; H -2.83 2.15 1.69; H -3.12 0.40 2.25; C -1.92 -2.53 0.27; H -2.63 -2.91 -0.49; H -2.47 -1.86 0.95; H -1.59 -3.41 0.86; N -0.79 -1.85 -0.32; C 0.03 -2.79 -1.08; H 0.42 -3.60 -0.44; H -0.56 -3.25 -1.90; H 0.89 -2.28 -1.53; C 1.38 1.55 -2.24; H 0.91 2.38 -2.81; H 1.85 1.99 -1.35; H 2.17 1.12 -2.87; N 0.39 0.55 -1.87; C -0.27 0.00 -3.04; H -0.99 -0.78 -2.74; H -0.82 0.78 -3.60; H 0.46 -0.46 -3.73; C 2.94 -0.45 0.60; H 3.57 -1.22 0.12; H 2.95 0.44 -0.05; H 3.45 -0.16 1.55; N 1.60 -0.93 0.82; C 1.57 -2.05 1.73; H 2.22 -2.88 1.38; H 1.92 -1.77 2.74; H 0.55 -2.45 1.83; C 1.37 1.81 2.23; H 0.74 2.26 3.02; H 1.71 0.83 2.59; H 2.25 2.47 2.10; N 0.63 1.66 0.99; C 0.06 2.94 0.58; H -0.61 3.36 1.36; H -0.54 2.82 -0.34; H 0.85 3.68 0.39; C -3.47 3.48 1.53; H -3.07 4.07 2.36; H -3.14 3.82 0.54; H -4.55 3.28 1.60"}], "lowest_complexes_found": [{"what": "the reactants' complex", "enthalpy_over_the_free_reactants_at_298_K_kJ_mol": {"ωB97M-V": -6.8, "PW6B95-D3(BJ)": -15.5, "PBE0-D3(BJ)": -2.6, "r²SCAN-D4": -5.2, "range": "12.9 kJ/mol, of values near zero", "signs": "agree"}, "entropy_at_298_K_J_mol_K": -134.6, "parting": ["C–H 1.10 Å, order 0.95"], "forming": ["C–H 2.78 Å, order 0.00"], "other_bonds_between_the_two": ["Ta–C 3.11 Å, order 0.31"], "charge_on_the_first_reactants_atoms_e": -0.06, "spin_on_them": 0.14}]}], "rates": {"°C": [100, 200, 300, 400], "log10_rate_constant_cm3_per_molecule_and_s": {"ωB97M-V": [-17.3, -16.5, -15.9, -15.4], "PW6B95-D3(BJ)": [-15.5, -15.1, -14.7, -14.4], "PBE0-D3(BJ)": [-15.0, -14.6, -14.3, -14.1], "r²SCAN-D4": [-14.7, -14.4, -14.1, -13.9], "range": [2.6, 2.1, 1.8, 1.5]}, "ωB97M-V_log10_chance_per_collision": [-8.1, -7.3, -6.7, -6.3], "ωB97M-V_limited_at_300_°C_by": "a saddle", "ωB97M-V_tunnelling_factor_at_the_highest_saddle": [4.3, 2.4, 1.8, 1.5]}, "run_times": ["search over shapes, conformers and spins, with the learned potential OrbMol-v2, 2 runs (45 to 46 atoms): 223 to 239 s each on 16 vCPUs (Intel Xeon).", "ωB97X-D3(BJ) relaxations and vibrations, and single points in four functionals, in PySCF, 2 runs (45 to 46 atoms): 8,512 to 15,169 s each on 32 vCPUs (AMD EPYC).", "search over shapes, conformers and spins, with the learned potential OrbMol-v2, 2 runs (4 to 5 atoms): 9 to 13 s each on 4 vCPUs (AMD EPYC, Intel Xeon).", "ωB97X-D3(BJ) relaxations and vibrations, and single points in four functionals, in PySCF, 2 runs (4 to 5 atoms): 15 to 17 s each on 4 vCPUs (AMD EPYC).", "search for a reaction's path, with the learned potential OrbMol-v2 (50 atoms): 3,712 s on 16 vCPUs (AMD EPYC).", "ωB97X-D3(BJ) saddle search and vibrations, and single points in four functionals, in PySCF (50 atoms): 20,129 s on 32 vCPUs (AMD EPYC).", "ωB97X-D3(BJ) relaxation of a complex, its vibrations, and single points in four functionals, in PySCF (50 atoms): 21,510 s on 32 vCPUs (AMD EPYC).", "search for a reaction's path, with the learned potential OrbMol-v2 (50 atoms): 2,727 s on 32 vCPUs (AMD EPYC)."]}